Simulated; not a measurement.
{"property": "local vibrational modes of a defect", "host": "Hf₀.₅Zr₀.₅O₂ in hafnia's polar orthorhombic form, with Hf and Zr in alternate (001) planes", "formula": "HfZrO4", "defect": "Mg on a site of Hf paired with N on a site of O", "symbol": "Mg_Hf–N_O", "charge": "+3", "space_group_of_the_host": "Pc", "series": ["Local modes of N on a site of O paired with another defect, in Hf₀.₅Zr₀.₅O₂ in hafnia's polar orthorhombic form, with Hf and Zr in alternate (001) planes", "Local modes of Mg_Hf–N_O in Hf₀.₅Zr₀.₅O₂ in hafnia's polar orthorhombic form, with Hf and Zr in alternate (001) planes, by charge", "Local modes of Mg_Hf–N_O(+3) across hosts"], "method": "Every value is calculated by DFT, and not measured, in the plane-wave PAW program VASP 6.6.1, and is in the meta-GGA r²SCAN unless it's under another method's name. The cell has 96 sites, on the lattice of r²SCAN in our DFT code, with one mean-value k-point, a cutoff of 500 eV and the PAW files Hf_sv_GW, Mg, N_GW_new, O_GW_new and Zr_sv_GW. Its charge has a uniform background, and its forces no correction for that. Each run began with a rough one in PBEsol, from neutral atoms, whose mismatch in charge can set off a BRMIX warning there. The form and spin that it starts from were the lowest at this charge in HSE06, in a search of many sites, shapes and spins in our DFT code, on an earlier build, in which this charge is stable for some Fermi levels. That leaves out states whose carrier spreads into the host's bands. Such a search misses a lower form in about 4% of cases. r²SCAN relaxed that start, and moved the light atom (N#1) by ±0.02 Å along three axes. The other force constants began as the perfect supercell's in r²SCAN, with guessed springs for new bonds. Those that a local mode needs were then calculated, by further moves along it, until at least 95% of it lay along calculated moves. That analysis is by our own code. To compare methods, the screened hybrid HSE06 and the GGAs PBEsol and RPBE were each set to relax the defect in that cell, and to move it there along the highest of those modes, up to three (only the highest of a degenerate set), allowing for a small change in their shape. All keep that one lattice. Each method's own would change its values. There is no dispersion term, spin–orbit coupling, temperature or zero-point expansion of the lattice.", "lab_check": "For modes of heavier atoms, r²SCAN passed a check against 45 measured lines in semiconductors, with none in an oxide. It found no mode for one. Its harmonic values of the rest were 2.0% off on average and 9% at worst, and its changes between defects in one host were 8% off, with the right sign in 269 of the 270 that were over 3%. HSE06 was about 2% off, and PBEsol and RPBE 3 to 4% too low. Over both H and heavier atoms, 45 isotope shifts were 4.6% off. Most of the measured lines were read in abstracts, reviews and tables, and no mode in a gap of the host's bands was among them.", "known_error": "In 95 defects in oxides, nitrides and other crystals with wide gaps, a cell of about twice this size changed local modes by 0.5% on average and 2.6% at most, but for one that relaxed otherwise. A 2×2×2 k-mesh changed those of about 120 defects by 0.2% on average and 3% at most. Harder PAW files at 950 eV changed 115 defects' modes by 0.5% on average and 7% at most. Moving every atom changed three defects' by at most 0.2%. A mode near a band's edge can count as local in one cell and not in another, and one can be missed if it's weakly localised, above all in a gap, or if it lies mostly on a displaced neighbour. Under 1,000 cm⁻¹ HSE06's values, which come from its forces, are now and then rough. ", "definitions": "A local mode here lies outside the perfect crystal's phonon bands (over 1% above their top, or in a gap and 2.5% clear of them), and has at least 30% of its kinetic energy on the light atoms and their neighbours. The defect's other atoms may have modes of their own, which are given apart, and only where they were calculated and lie over 2% above the bands. The point group is that of the atoms within about 3 Å of the defect, to 0.05 Å. Modes that it makes degenerate are given as one, at their mean, since the cell's shape and its k-points can split them, and can lower the point group too. Wavenumbers are harmonic unless they're called anharmonic, and are for each element's commonest isotope. Whether a mode shows in infrared absorption or Raman scattering isn't calculated. A light atom's force constants and own wavenumbers are with every other atom held, along its three principal axes, and aren't lines of a spectrum. Its quartiles are those of the wavenumbers among which its kinetic energy along that axis is shared once all atoms move. Inside the host's bands these are rough, since they rest mostly on the perfect crystal's force constants, and are no sharp lines. A small v is a vacancy.", "structure_in_r²SCAN": {"shape": "One N lies between the sites, with 2 O at 1.26 to 1.27 Å, 1 Hf at 2.38 Å and 1 Mg at 2.43 Å. One Mg lies 0.70 Å from a 7-fold site of Hf, with 6 O at 1.91 to 2.25 Å and 1 N at 2.43 Å. A 3-fold site of O is empty, 1.41 Å from the N and 2.65 Å from the Mg. Those two atoms are 2.43 Å apart. Of the host's other atoms, these have drawn apart: Hf–O from 2.14 to 3.02 Å.", "point_group": "C1", "atoms_Å": {"N#1": "0.000 0.000 0.000", "O#2": "-0.959 -0.129 -0.811", "O#3": "-0.238 -0.549 1.116", "Hf#4": "1.953 1.357 -0.127", "Mg#5": "-0.967 -2.218 -0.206"}, "largest_force_left_eV/Å": 0.009}, "electrons_in_r²SCAN": {"net_spin_μB": 0, "least_gap_within_one_spin_at_the_k_point_eV": 1.49, "energies_of_other_net_spins_above_it_unrelaxed_eV": {"2 μB": 1.94}}, "top_of_the_host's_phonon_bands_in_r²SCAN": "784 cm⁻¹, from the force constants of a perfect cell of 144 sites. Those lack the long-range field of the longest longitudinal optical waves, which may lie higher, or in a gap. Without that field a gap among the optical bands can also close, and a mode in it then isn't listed.", "local_modes": [{"r²SCAN_wavenumber_cm⁻¹": 1302, "degeneracy": 1, "lies": "66% above the host's phonon bands", "shares_of_its_kinetic_energy": {"N#1": 0.55, "O#2": 0.24, "O#3": 0.2}, "moves_for_a_longest_of_1": {"N#1": "0.87 0.47 -0.17", "O#2": "-0.51 -0.11 -0.34", "O#3": "-0.19 -0.26 0.46"}, "changes_of_bonds_with_those_moves": {"N#1–O#2": 1.21, "N#1–O#3": 1.07, "N#1–Hf#4": -0.99, "N#1–Mg#5": 0.79}, "isotopes_in_r²SCAN": [{"change": "¹⁵N in place of ¹⁴N at N#1", "wavenumber_cm⁻¹": 1278, "shift_cm⁻¹": -23.9}], "by_method_cm⁻¹": {"r²SCAN": 1302, "HSE06": 1426, "PBEsol": 1273, "RPBE": 1241}, "methods'_range_as_%_of_their_mean": 14.1}, {"r²SCAN_wavenumber_cm⁻¹": 1252, "degeneracy": 1, "lies": "60% above the host's phonon bands", "motion": "N#1 moves to and fro between O#2 and O#3, lengthening one distance as it shortens the other: an asymmetric stretch.", "shares_of_its_kinetic_energy": {"N#1": 0.62, "O#3": 0.2, "O#2": 0.17}, "moves_for_a_longest_of_1": {"N#1": "-0.30 0.23 -0.93", "O#2": "0.35 0.02 0.33", "O#3": "-0.09 -0.24 0.46"}, "changes_of_bonds_with_those_moves": {"N#1–O#2": -1.28, "N#1–O#3": 1.39}, "isotopes_in_r²SCAN": [{"change": "¹⁵N in place of ¹⁴N at N#1", "wavenumber_cm⁻¹": 1226, "shift_cm⁻¹": -26.1}], "by_method_cm⁻¹": {"r²SCAN": 1252, "HSE06": 1386, "PBEsol": 1241, "RPBE": 1197}, "methods'_range_as_%_of_their_mean": 14.9}, {"r²SCAN_wavenumber_cm⁻¹": 862, "degeneracy": 1, "lies": "10% above the host's phonon bands", "shares_of_its_kinetic_energy": {"O#2": 0.43, "O#3": 0.4, "N#1": 0.16}, "moves_for_a_longest_of_1": {"N#1": "-0.58 -0.29 0.13", "O#2": "-0.05 0.33 -0.94", "O#3": "0.57 -0.10 0.77"}, "changes_of_bonds_with_those_moves": {"N#1–O#2": 0.23, "N#1–O#3": 0.27, "N#1–Hf#4": 0.66, "N#1–Mg#5": -0.51}, "isotopes_in_r²SCAN": [{"change": "¹⁵N in place of ¹⁴N at N#1", "wavenumber_cm⁻¹": 857, "shift_cm⁻¹": -5.0}], "by_method_cm⁻¹": {"r²SCAN": 862, "HSE06": 891, "PBEsol": 839, "RPBE": 829}, "methods'_range_as_%_of_their_mean": 7.2}], "light_atoms_in_r²SCAN": [{"atom": "N#1", "neighbours_Å": {"O#2": 1.263, "O#3": 1.266, "Hf#4": 2.381, "Mg#5": 2.428}, "principal_axes": [{"axis": "0.85 0.48 -0.21", "force_constant_eV/Å²": 55.7, "own_wavenumber_cm⁻¹": 1040, "quartiles_cm⁻¹": [390, 1300, 1300]}, {"axis": "-0.35 0.21 -0.91", "force_constant_eV/Å²": 51.4, "own_wavenumber_cm⁻¹": 999, "quartiles_cm⁻¹": [210, 1250, 1250]}, {"axis": "0.40 -0.85 -0.35", "force_constant_eV/Å²": 9.82, "own_wavenumber_cm⁻¹": 437, "quartiles_cm⁻¹": [370, 460, 490]}]}], "bonds_by_method_Å": {"mean from N#1 to O#2 and O#3": {"r²SCAN": 1.264, "HSE06": 1.244, "PBEsol": 1.27, "RPBE": 1.28}}, "host_crystal": {"primitive_cell_Å": ["0.0000 5.0511 0.0000", "-0.0077 0.0000 5.0781", "5.2654 0.0000 -0.0080"], "supercell_matrices": {"96 sites": [[0, 0, 2], [1, 2, 0], [-2, 0, 1]]}}, "run_times": ["r²SCAN relaxation, force constants and local modes, in VASP, in the small cell (96 atoms): 5,537 s on 16 vCPUs (AMD EPYC).", "HSE06 relaxation and displacements, in VASP, in the small cell (96 atoms): 9,921 s on 32 vCPUs (AMD EPYC).", "PBEsol relaxation and displacements, in VASP, in the small cell (96 atoms): 1,089 s on 16 vCPUs (AMD EPYC).", "RPBE relaxation and displacements, in VASP, in the small cell (96 atoms): 1,700 s on 16 vCPUs (AMD EPYC).", "r²SCAN single point at another spin, in VASP, in the small cell (96 atoms): 558 s on 16 vCPUs (AMD EPYC)."]}